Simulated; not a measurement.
{"material": "P31c Si₃N₄(10-10) on P6₃/mmc MoS₂(0001)", "family": "junctions of semiconductors and insulators", "design": {"substrate": "MoS2", "film": "Si3N4 P31c", "fit": 1}, "method": "One abrupt interface between two stoichiometric slabs in vacuum, at 0 K, with the film strained to the substrate. Indices are on the axes of each space group's standard setting. Each crystal was relaxed beforehand in r²SCAN+rVV10 in VASP. The learned potential PET-MAD ranked its faces and endings, and with D3 chose the arrangement, and but for magnetic metals and some other magnets set the film's thinning and inner displacements and each slab's far face, which DFT holds as they are. r²SCAN+rVV10 in our DFT code (PAW, 480 eV, dipole correction) relaxed up to 6 Å on each side of the interface, and the same atoms of each slab alone, for up to three pairs of endings. The values are those of the pair with the highest work of separation less the cost of its two cuts, which is the potential's less what the bare slabs gain in DFT. Band edges are those of the unstrained bulk crystals in HSE06, plus any spin–orbit shift from r²SCAN in VASP, lined up by the atoms' potentials in each slab's middle, and followed to the interface along any field there.", "check_against_measurements": {"summary": "The valence offsets were compared with published measurements on 103 pairs, whatever face was measured, and the conduction offsets on 40, many of them derived from measured gaps. They were 0.91 and 0.93 eV off (root mean square). Half of the valence offsets were within 0.38 eV, but 19 missed by over 1 eV, and the worst by 3.9 eV. Sorted afterwards, those with a face that is said to be made neutral by a partly filled plane, or with a warning of a field, did no better than predicting no change, and those with a gap of over 6 eV were about 1.2 eV off. The work and the dipole are unchecked. About a fifth of the library was added after this comparison: most of its magnets, ordered alloys and semimetals, every crystal of over 24 atoms, and those with Pr, Nd or a noble gas.", "properties": {"valence offset": {"bar": "missed, with a mean error in a change of 0.92 eV, against a bar of 0.35 and 1.76 for predicting no change", "least_change_taken_as_resolved": "0.95 eV"}, "conduction offset": {"bar": "missed, with a mean error in a change of 0.70 eV, against a bar of 0.35 and 1.42 for predicting no change", "least_change_taken_as_resolved": "0.95 eV"}}}, "warnings": ["Only those faces of Si₃N₄ that have small cells were tried, so it may have one of lower energy.", "Nothing tests how far the two crystals would react in time, or whether this interface could be grown. Other faces, endings or oxygen contents can give very different values."], "caution": "Some of these results are doubtful; see the notes after them.", "substrate": {"formula": "MoS2", "space_group": "P6_3/mmc", "lattice_lengths_A": [3.175, 3.175, 12.402], "face": "(0001)", "cells_in_the_ending": 1, "outer_planes_before_relaxing": "S, Mo at 1.6 Å", "on_the_relaxed_bare_face": "each element's outermost atom lies at a depth of 0.0 Å for S and 1.6 Å for Mo", "hse06_gap_eV": 1.45, "r2scan_rvv10_gap_without_spin_orbit_coupling_eV": 1.01, "spin_orbit_coupling_included": true, "bare_ionisation_energy_eV": 5.73, "bare_electron_affinity_eV": 4.29}, "film": {"formula": "Si3N4", "space_group": "P31c", "lattice_lengths_A": [7.744, 7.744, 5.614], "face": "(10-10)", "cells_in_the_ending": 1, "outer_planes_before_relaxing": "Si, SiN at 0.7 Å, N₄ at 1.2 Å, Si at 1.7 Å (the cut goes through a plane of Si₂, and leaves it partly filled, with Si)", "on_the_relaxed_bare_face": "each element's outermost atom lies at a depth of 0.0 Å for Si and 0.2 Å for N", "note": "The lattice lengths are the unstrained crystal's, and the bare levels the strained film's.", "hse06_gap_eV": 6.14, "r2scan_rvv10_gap_without_spin_orbit_coupling_eV": 5.31, "spin_orbit_coupling_included": false, "bare_ionisation_energy_eV": 6.65, "bare_electron_affinity_eV": 0.5}, "fit": "2 cells of Si₃N₄(10-10) on 10 of MoS₂(0001), with [0001] along [1-100], in 87.3 Å² and 288 atoms; the film is strained by +2.5% and −2.0% in the plane and −0.2% along its normal", "values": {"valence_offset_eV": 0.07, "conduction_offset_eV": 4.77, "work_of_separation_J_per_m2": 0.66, "shortest_distance_across_A": 2.31, "interface_dipole_eV": 0.99, "alignment": "between types I and II, as the two valence edges are nearly level"}, "standard_errors": {}, "definitions": {"valence_offset_eV": "The film's valence edge less the substrate's.", "conduction_offset_eV": "The film's conduction edge less the substrate's.", "work_of_separation_J_per_m2": "The energy to part the interface into two relaxed slabs, with the film still strained.", "shortest_distance_across_A": "The shortest distance between an atom of the substrate and one of the film.", "interface_dipole_eV": "How far joining raises the film's levels against the substrate's, from where a common vacuum level puts them."}, "search": ["the learned potential PET-MAD, with D3's dispersion, relaxed 32 placings of 2 pairs of endings, and has a work of separation of 0.87 J/m² for this one", "MoS₂ ends, before relaxing and in one cell of its face, in S, Mo at 1.6 Å", "Si₃N₄ ends, before relaxing and in one cell of its face, in Si, SiN at 0.7 Å, N₄ at 1.2 Å, Si at 1.7 Å (the cut goes through a plane of Si₂, and leaves it partly filled, with Si)"], "other_endings": ["in the same DFT with Si₃N₄ ending in N₂, Si₂N at 0.5 Å, Si at 1.1 Å, Si at 1.7 Å (the cut goes through a plane of N₄, and leaves it partly filled, with N₂), which ranks 0.69 J/m² behind: valence offset −3.23 eV, conduction offset +1.47 eV, dipole −0.50 eV and work of separation 0.17 J/m², with a bare ionisation energy of 8.45 eV for Si₃N₄ and N–S nearest across (its joined cell's furthest atom, of N, moved 1.22 Å; less sure, for a rearranged joined cell and a rearranged bare slab)"], "bonding": "shortest distance across 2.31 Å (Si–S, the film's atom first); contacts within 1.17 times their covalent radii and 0.7 Å of both atoms' shortest: Si–S 2.3 per nm² at 2.31 Å", "structure": {"cell_A": [[0.0, 5.499, 0.0], [-15.874, 0.0, 0.0], [0.0, 0.0, 56.0]], "symbols": "S Mo S S Mo S S Mo S S Mo S S Mo S S Mo S S Mo S S Mo S S Mo S S Mo S S Mo S S Mo S S Mo S S Mo S S Mo S S Mo S S Mo S S Mo S S Mo S S Mo S S Mo S S Mo S S Mo S S Mo S S Mo S S Mo S S Mo S S Mo S S Mo S S Mo S S Mo S S Mo S S Mo S S Mo S S Mo S S Mo S S Mo S S Mo S S Mo S S Mo S Si Si N N N N N Si Si Si Si N N N N N N Si Si Si Si N N N N N Si Si Si Si N N N N N Si Si Si Si N N N N N N Si Si Si Si N N N N N Si Si Si Si N N N N N Si Si Si Si N N N N N N Si Si Si Si N N N N N Si Si Si Si N N N N N Si Si Si Si N N N N N N Si Si Si Si N N N N N Si Si Si Si N N N N N Si Si Si Si N N N N N N Si Si Si Si N N N N N Si Si Si Si N N N N N Si Si Si Si N N N N N N Si Si Si Si N N N N N Si Si", "substrate_atoms": 120, "positions_from_the_learned_potential_A": [[-11.11, 0.92, 6.56], [-12.7, 1.83, 8.12], [-11.11, 0.92, 9.68], [-12.7, 1.83, 12.72], [-11.11, 0.92, 14.28], [-12.7, 1.83, 15.84], [-11.11, 0.92, 18.93], [-12.7, 1.83, 20.48], [-11.11, 0.92, 22.04], [-12.68, 0.0, 24.96], [-11.15, 4.58, 26.56], [-12.75, 0.02, 28.06], [-12.7, 3.67, 6.56], [-14.29, 4.58, 8.12], [-12.7, 3.67, 9.68], [-14.29, 4.58, 12.72], [-12.7, 3.67, 14.28], [-14.29, 4.58, 15.84], [-12.7, 3.67, 18.93], [-14.29, 4.58, 20.48], [-12.7, 3.67, 22.04], [-14.28, 2.75, 24.95], [-12.7, 1.85, 26.51], [-14.26, 2.77, 28.07], [-7.94, 0.92, 6.56], [-9.53, 1.83, 8.12], [-7.94, 0.92, 9.68], [-9.52, 1.83, 12.72], [-7.94, 0.92, 14.28], [-9.52, 1.83, 15.84], [-7.94, 0.92, 18.93], [-9.52, 1.83, 20.48], [-7.94, 0.92, 22.04], [-9.48, 0.01, 25.09], [-7.92, 4.58, 26.7], [-9.63, 0.01, 28.16], [-9.53, 3.67, 6.56], [-11.11, 4.58, 8.12], [-9.53, 3.67, 9.68], [-11.11, 4.58, 12.72], [-9.52, 3.67, 14.28], [-11.11, 4.58, 15.84], [-9.52, 3.67, 18.93], [-11.11, 4.58, 20.48], [-9.52, 3.67, 22.04], [-11.07, 2.77, 25.0], [-9.54, 1.87, 26.63], [-11.18, 2.78, 28.12], [-4.76, 0.92, 6.56], [-6.35, 1.83, 8.12], [-4.76, 0.92, 9.68], [-6.35, 1.83, 12.72], [-4.76, 0.92, 14.28], [-6.35, 1.83, 15.84], [-4.76, 0.92, 18.93], [-6.35, 1.83, 20.48], [-4.76, 0.92, 22.04], [-6.33, 5.49, 25.16], [-4.77, 4.57, 26.73], [-6.35, 5.5, 28.28], [-6.35, 3.67, 6.56], [-7.94, 4.58, 8.12], [-6.35, 3.67, 9.68], [-7.94, 4.58, 12.72], [-6.35, 3.67, 14.28], [-7.94, 4.58, 15.84], [-6.35, 3.67, 18.93], [-7.94, 4.58, 20.48], [-6.35, 3.67, 22.04], [-7.9, 2.77, 25.12], [-6.34, 1.82, 26.71], [-7.97, 2.75, 28.22], [-1.59, 0.92, 6.56], [-3.18, 1.83, 8.12], [-1.59, 0.92, 9.68], [-3.17, 1.83, 12.72], [-1.59, 0.92, 14.28], [-3.17, 1.83, 15.84], [-1.59, 0.92, 18.93], [-3.17, 1.83, 20.48], [-1.59, 0.92, 22.04], [-3.21, 0.02, 25.12], [-1.53, 4.59, 26.57], [-3.04, 5.49, 28.18], [-3.18, 3.67, 6.56], [-4.76, 4.58, 8.12], [-3.18, 3.67, 9.68], [-4.76, 4.58, 12.72], [-3.17, 3.67, 14.28], [-4.76, 4.58, 15.84], [-3.17, 3.67, 18.93], [-4.76, 4.58, 20.48], [-3.17, 3.67, 22.04], [-4.77, 2.77, 25.14], [-3.16, 1.87, 26.66], [-4.74, 2.73, 28.27], [-14.29, 0.92, 6.56], [-0.0, 1.83, 8.12], [-14.29, 0.92, 9.68], [-0.0, 1.83, 12.72], [-14.29, 0.92, 14.28], [-0.0, 1.83, 15.84], [-14.29, 0.92, 18.93], [-0.0, 1.83, 20.48], [-14.29, 0.92, 22.04], [-0.01, 0.01, 24.96], [-14.29, 4.59, 26.5], [-15.82, 0.02, 28.1], [-0.0, 3.67, 6.56], [-1.59, 4.58, 8.12], [-0.0, 3.67, 9.68], [-1.59, 4.58, 12.72], [-0.0, 3.67, 14.28], [-1.59, 4.58, 15.84], [-0.0, 3.67, 18.93], [-1.59, 4.58, 20.48], [-0.0, 3.67, 22.04], [-1.62, 2.76, 25.02], [-15.85, 1.84, 26.53], [-1.5, 2.79, 28.11], [-2.29, 2.83, 49.44], [-0.65, 5.45, 48.77], [-1.97, 4.46, 49.27], [-1.38, 1.57, 48.94], [-15.02, 5.02, 49.12], [-11.84, 2.96, 48.95], [-12.47, 0.26, 48.59], [-11.4, 4.55, 48.32], [-12.34, 1.76, 47.8], [-1.46, 1.7, 47.13], [-14.07, 5.47, 47.85], [-13.93, 1.65, 47.15], [-0.72, 0.22, 46.96], [-11.01, 4.44, 46.65], [-11.03, 1.75, 46.64], [-0.57, 3.04, 46.63], [-13.82, 4.32, 46.51], [-14.74, 2.84, 46.21], [-1.43, 4.45, 46.11], [-12.36, 4.46, 45.59], [-11.33, 1.74, 44.96], [-12.29, 3.08, 44.55], [-12.24, 0.33, 44.56], [-14.97, 2.54, 44.48], [-1.34, 4.37, 44.4], [-1.89, 1.63, 44.09], [-0.69, 2.86, 43.83], [-13.6, 2.86, 43.47], [-1.7, 0.11, 43.25], [-12.59, 0.11, 42.89], [-13.79, 4.38, 42.63], [-13.24, 1.62, 42.32], [-11.01, 5.29, 42.24], [-0.32, 3.1, 42.15], [-0.39, 0.34, 42.12], [-15.27, 4.49, 41.72], [-0.45, 1.74, 41.11], [-13.32, 1.75, 40.6], [-2.86, 0.13, 40.55], [-2.01, 1.64, 40.33], [-12.45, 0.35, 40.04], [-14.96, 4.49, 40.01], [-14.96, 1.74, 40.01], [-12.45, 3.1, 39.99], [-2.01, 4.39, 39.7], [-2.86, 2.88, 39.47], [-13.32, 4.5, 39.43], [-0.45, 4.49, 38.91], [-15.27, 1.74, 38.3], [-0.39, 3.08, 37.91], [-0.31, 0.34, 37.88], [-3.07, 2.54, 37.78], [-13.24, 4.37, 37.7], [-13.79, 1.63, 37.39], [-12.59, 2.86, 37.14], [-1.69, 2.86, 36.77], [-13.6, 0.11, 36.56], [-0.69, 0.11, 36.19], [-1.88, 4.38, 35.94], [-1.3, 1.64, 35.63], [-14.96, 5.31, 35.51], [-12.25, 3.08, 35.46], [-12.29, 0.34, 35.47], [-11.33, 4.49, 35.05], [-12.36, 1.71, 34.42], [-1.41, 1.73, 33.9], [-14.74, 0.1, 33.76], [-13.83, 1.59, 33.49], [-0.56, 0.31, 33.37], [-3.1, 4.52, 33.4], [-3.06, 1.7, 33.42], [-0.73, 3.0, 33.02], [-13.9, 4.42, 32.82], [-14.06, 2.74, 32.13], [-1.48, 4.5, 32.81], [-12.29, 4.5, 32.15], [-11.36, 1.74, 31.68], [-12.45, 2.96, 31.42], [-11.76, 0.18, 31.02], [-15.07, 2.34, 30.87], [-1.49, 4.33, 31.05], [-2.0, 1.64, 30.79], [-0.73, 2.72, 31.23], [-2.43, 0.04, 30.38], [-10.23, 2.83, 49.44], [-8.58, 5.45, 48.77], [-9.9, 4.46, 49.27], [-9.32, 1.57, 48.94], [-7.08, 5.02, 49.12], [-3.91, 2.96, 48.95], [-4.53, 0.26, 48.59], [-3.47, 4.55, 48.32], [-4.4, 1.76, 47.8], [-9.4, 1.7, 47.13], [-6.13, 5.47, 47.85], [-5.99, 1.65, 47.15], [-8.65, 0.22, 46.96], [-3.07, 4.44, 46.65], [-3.1, 1.75, 46.64], [-8.5, 3.04, 46.63], [-5.89, 4.32, 46.51], [-6.8, 2.84, 46.21], [-9.37, 4.45, 46.11], [-4.42, 4.46, 45.59], [-3.39, 1.74, 44.96], [-4.35, 3.08, 44.55], [-4.31, 0.33, 44.56], [-7.04, 2.54, 44.48], [-9.28, 4.37, 44.4], [-9.82, 1.63, 44.09], [-8.62, 2.86, 43.83], [-5.66, 2.86, 43.47], [-9.63, 0.11, 43.25], [-4.65, 0.11, 42.89], [-5.85, 4.38, 42.63], [-5.31, 1.62, 42.32], [-3.07, 5.29, 42.24], [-8.25, 3.1, 42.15], [-8.33, 0.34, 42.12], [-7.33, 4.49, 41.72], [-8.39, 1.74, 41.11], [-5.38, 1.75, 40.6], [-10.79, 0.13, 40.55], [-9.95, 1.64, 40.33], [-4.52, 0.35, 40.04], [-7.02, 4.49, 40.01], [-7.03, 1.74, 40.01], [-4.52, 3.1, 39.99], [-9.95, 4.39, 39.7], [-10.79, 2.88, 39.47], [-5.38, 4.5, 39.43], [-8.38, 4.49, 38.91], [-7.33, 1.74, 38.3], [-8.33, 3.08, 37.91], [-8.25, 0.34, 37.88], [-11.01, 2.54, 37.78], [-5.31, 4.37, 37.7], [-5.85, 1.63, 37.39], [-4.66, 2.86, 37.14], [-9.63, 2.86, 36.77], [-5.66, 0.11, 36.56], [-8.62, 0.11, 36.19], [-9.82, 4.38, 35.94], [-9.25, 1.63, 35.64], [-7.03, 5.31, 35.53], [-4.31, 3.09, 35.47], [-4.34, 0.34, 35.5], [-3.39, 4.49, 35.07], [-4.41, 1.71, 34.46], [-9.36, 1.72, 33.92], [-6.81, 0.11, 33.81], [-5.88, 1.57, 33.54], [-8.5, 0.31, 33.42], [-11.03, 4.5, 33.37], [-11.0, 1.69, 33.39], [-8.64, 3.0, 33.09], [-5.99, 4.4, 32.91], [-6.11, 2.73, 32.21], [-9.39, 4.49, 32.86], [-4.4, 4.52, 32.24], [-3.46, 1.76, 31.74], [-4.52, 3.0, 31.5], [-3.99, 0.23, 31.11], [-7.07, 2.29, 30.94], [-9.27, 4.35, 31.11], [-9.85, 1.7, 30.81], [-8.58, 2.73, 31.3], [-10.13, 0.08, 30.39]], "relaxed_positions_A": [[-11.11, 0.92, 6.56], [-12.7, 1.83, 8.12], [-11.11, 0.92, 9.68], [-12.7, 1.83, 12.72], [-11.11, 0.92, 14.28], [-12.7, 1.83, 15.84], [-11.11, 0.92, 18.93], [-12.7, 1.83, 20.48], [-11.11, 0.92, 22.04], [-12.68, 0.0, 25.0], [-11.15, 4.58, 26.6], [-12.75, 0.01, 28.11], [-12.7, 3.67, 6.56], [-14.29, 4.58, 8.12], [-12.7, 3.67, 9.68], [-14.29, 4.58, 12.72], [-12.7, 3.67, 14.28], [-14.29, 4.58, 15.84], [-12.7, 3.67, 18.93], [-14.29, 4.58, 20.48], [-12.7, 3.67, 22.04], [-14.27, 2.75, 24.99], [-12.7, 1.84, 26.55], [-14.26, 2.77, 28.12], [-7.94, 0.92, 6.56], [-9.53, 1.83, 8.12], [-7.94, 0.92, 9.68], [-9.52, 1.83, 12.72], [-7.94, 0.92, 14.28], [-9.52, 1.83, 15.84], [-7.94, 0.92, 18.93], [-9.52, 1.83, 20.48], [-7.94, 0.92, 22.04], [-9.47, 0.01, 25.15], [-7.92, 4.58, 26.76], [-9.63, 0.02, 28.21], [-9.53, 3.67, 6.56], [-11.11, 4.58, 8.12], [-9.53, 3.67, 9.68], [-11.11, 4.58, 12.72], [-9.52, 3.67, 14.28], [-11.11, 4.58, 15.84], [-9.52, 3.67, 18.93], [-11.11, 4.58, 20.48], [-9.52, 3.67, 22.04], [-11.07, 2.76, 25.05], [-9.53, 1.88, 26.67], [-11.18, 2.77, 28.17], [-4.76, 0.92, 6.56], [-6.35, 1.83, 8.12], [-4.76, 0.92, 9.68], [-6.35, 1.83, 12.72], [-4.76, 0.92, 14.28], [-6.35, 1.83, 15.84], [-4.76, 0.92, 18.93], [-6.35, 1.83, 20.48], [-4.76, 0.92, 22.04], [-6.33, 5.5, 25.22], [-4.76, 4.58, 26.78], [-6.35, 5.5, 28.35], [-6.35, 3.67, 6.56], [-7.94, 4.58, 8.12], [-6.35, 3.67, 9.68], [-7.94, 4.58, 12.72], [-6.35, 3.67, 14.28], [-7.94, 4.58, 15.84], [-6.35, 3.67, 18.93], [-7.94, 4.58, 20.48], [-6.35, 3.67, 22.04], [-7.89, 2.77, 25.18], [-6.34, 1.83, 26.77], [-7.96, 2.75, 28.28], [-1.59, 0.92, 6.56], [-3.18, 1.83, 8.12], [-1.59, 0.92, 9.68], [-3.17, 1.83, 12.72], [-1.59, 0.92, 14.28], [-3.17, 1.83, 15.84], [-1.59, 0.92, 18.93], [-3.17, 1.83, 20.48], [-1.59, 0.92, 22.04], [-3.22, 0.01, 25.17], [-1.53, 4.59, 26.6], [-3.03, 5.49, 28.23], [-3.18, 3.67, 6.56], [-4.76, 4.58, 8.12], [-3.18, 3.67, 9.68], [-4.76, 4.58, 12.72], [-3.17, 3.67, 14.28], [-4.76, 4.58, 15.84], [-3.17, 3.67, 18.93], [-4.76, 4.58, 20.48], [-3.17, 3.67, 22.04], [-4.78, 2.77, 25.2], [-3.15, 1.87, 26.71], [-4.73, 2.73, 28.33], [-14.29, 0.92, 6.56], [-0.0, 1.83, 8.12], [-14.29, 0.92, 9.68], [0.0, 1.83, 12.72], [-14.29, 0.92, 14.28], [0.0, 1.83, 15.84], [-14.29, 0.92, 18.93], [0.0, 1.83, 20.48], [-14.29, 0.92, 22.04], [-0.0, 0.01, 25.0], [-14.28, 4.58, 26.54], [-15.8, 0.02, 28.14], [-0.0, 3.67, 6.56], [-1.59, 4.58, 8.12], [-0.0, 3.67, 9.68], [-1.59, 4.58, 12.72], [0.0, 3.67, 14.28], [-1.59, 4.58, 15.84], [0.0, 3.67, 18.93], [-1.59, 4.58, 20.48], [0.0, 3.67, 22.04], [-1.62, 2.75, 25.06], [-15.84, 1.84, 26.57], [-1.48, 2.79, 28.15], [-2.3, 2.82, 49.48], [-0.66, 5.44, 48.81], [-1.98, 4.45, 49.31], [-1.39, 1.56, 48.98], [-15.03, 5.01, 49.16], [-11.85, 2.95, 48.99], [-12.48, 0.26, 48.63], [-11.41, 4.54, 48.36], [-12.35, 1.75, 47.85], [-1.47, 1.7, 47.17], [-14.07, 5.47, 47.89], [-13.93, 1.64, 47.19], [-0.72, 0.21, 47.0], [-11.01, 4.44, 46.69], [-11.04, 1.75, 46.68], [-0.57, 3.03, 46.67], [-13.83, 4.31, 46.55], [-14.75, 2.84, 46.25], [-1.44, 4.44, 46.15], [-12.37, 4.45, 45.63], [-11.34, 1.73, 45.0], [-12.3, 3.08, 44.59], [-12.25, 0.33, 44.6], [-14.98, 2.54, 44.52], [-1.35, 4.36, 44.44], [-1.89, 1.62, 44.13], [-0.7, 2.85, 43.87], [-13.61, 2.85, 43.51], [-1.7, 0.1, 43.29], [-12.6, 0.1, 42.93], [-13.8, 4.37, 42.67], [-13.25, 1.61, 42.36], [-11.01, 5.29, 42.28], [-0.32, 3.09, 42.19], [-0.4, 0.33, 42.16], [-15.28, 4.49, 41.76], [-0.46, 1.73, 41.15], [-13.33, 1.74, 40.64], [-2.86, 0.12, 40.59], [-2.02, 1.63, 40.37], [-12.46, 0.34, 40.08], [-14.97, 4.49, 40.05], [-14.97, 1.74, 40.05], [-12.46, 3.09, 40.03], [-2.02, 4.38, 39.74], [-2.87, 2.87, 39.51], [-13.33, 4.49, 39.47], [-0.46, 4.48, 38.95], [-15.28, 1.74, 38.34], [-0.4, 3.08, 37.95], [-0.32, 0.34, 37.92], [-3.08, 2.54, 37.82], [-13.25, 4.36, 37.74], [-13.8, 1.62, 37.43], [-12.6, 2.85, 37.18], [-1.7, 2.85, 36.81], [-13.61, 0.1, 36.6], [-0.69, 0.1, 36.23], [-1.89, 4.37, 35.98], [-1.31, 1.63, 35.66], [-14.97, 5.32, 35.53], [-12.26, 3.08, 35.5], [-12.3, 0.33, 35.49], [-11.34, 4.48, 35.09], [-12.37, 1.71, 34.46], [-1.41, 1.71, 33.94], [-14.74, 0.1, 33.8], [-13.82, 1.57, 33.49], [-0.56, 0.31, 33.39], [-3.1, 4.52, 33.43], [-3.06, 1.7, 33.44], [-0.73, 3.0, 33.05], [-13.91, 4.41, 32.84], [-14.07, 2.74, 32.16], [-1.49, 4.5, 32.86], [-12.3, 4.5, 32.2], [-11.37, 1.75, 31.72], [-12.46, 2.97, 31.43], [-11.76, 0.18, 31.06], [-15.07, 2.34, 30.89], [-1.49, 4.32, 31.07], [-2.0, 1.65, 30.82], [-0.73, 2.72, 31.27], [-2.42, 0.05, 30.46], [-10.24, 2.82, 49.48], [-8.59, 5.44, 48.81], [-9.91, 4.45, 49.31], [-9.33, 1.56, 48.98], [-7.09, 5.01, 49.16], [-3.92, 2.95, 48.99], [-4.54, 0.26, 48.63], [-3.47, 4.54, 48.36], [-4.41, 1.75, 47.85], [-9.41, 1.7, 47.17], [-6.14, 5.47, 47.89], [-6.0, 1.64, 47.19], [-8.66, 0.21, 47.0], [-3.08, 4.44, 46.69], [-3.11, 1.75, 46.68], [-8.51, 3.03, 46.67], [-5.89, 4.31, 46.55], [-6.81, 2.84, 46.25], [-9.37, 4.44, 46.15], [-4.43, 4.45, 45.63], [-3.4, 1.73, 45.0], [-4.36, 3.08, 44.59], [-4.32, 0.33, 44.6], [-7.05, 2.54, 44.52], [-9.28, 4.36, 44.44], [-9.83, 1.62, 44.13], [-8.63, 2.85, 43.87], [-5.67, 2.85, 43.51], [-9.64, 0.1, 43.29], [-4.66, 0.1, 42.93], [-5.86, 4.37, 42.67], [-5.32, 1.61, 42.36], [-3.08, 5.29, 42.28], [-8.26, 3.09, 42.19], [-8.34, 0.33, 42.16], [-7.34, 4.49, 41.76], [-8.39, 1.73, 41.15], [-5.39, 1.74, 40.64], [-10.8, 0.12, 40.59], [-9.95, 1.63, 40.37], [-4.53, 0.34, 40.08], [-7.03, 4.49, 40.05], [-7.03, 1.74, 40.05], [-4.52, 3.09, 40.03], [-9.95, 4.38, 39.74], [-10.8, 2.87, 39.51], [-5.39, 4.49, 39.47], [-8.39, 4.48, 38.95], [-7.34, 1.74, 38.34], [-8.34, 3.08, 37.95], [-8.26, 0.34, 37.92], [-11.01, 2.54, 37.82], [-5.32, 4.36, 37.74], [-5.86, 1.62, 37.43], [-4.66, 2.85, 37.18], [-9.64, 2.85, 36.81], [-5.67, 0.1, 36.6], [-8.63, 0.1, 36.23], [-9.83, 4.37, 35.98], [-9.26, 1.63, 35.67], [-7.03, 5.32, 35.56], [-4.32, 3.09, 35.5], [-4.35, 0.34, 35.52], [-3.4, 4.48, 35.11], [-4.42, 1.71, 34.49], [-9.36, 1.71, 33.96], [-6.81, 0.1, 33.84], [-5.87, 1.56, 33.54], [-8.5, 0.31, 33.43], [-11.03, 4.49, 33.41], [-11.01, 1.69, 33.41], [-8.64, 2.98, 33.11], [-6.0, 4.39, 32.92], [-6.11, 2.73, 32.24], [-9.4, 4.49, 32.9], [-4.41, 4.52, 32.27], [-3.47, 1.77, 31.77], [-4.52, 3.01, 31.5], [-3.99, 0.23, 31.14], [-7.07, 2.29, 30.95], [-9.27, 4.35, 31.13], [-9.86, 1.71, 30.83], [-8.59, 2.74, 31.33], [-10.14, 0.08, 30.46]], "largest_force_eV_per_A": 0.066}, "notes_on_the_results": {"warnings": ["Alone, the slab of Si₃N₄ has states deep in its gap, as a face that isn't fully reconstructed does. Its bare levels, the dipole and the work may therefore be far from a real surface's, and so may the line-up where the crystals hardly bond.", "The joined cell has rearranged, moving an atom of S in MoS₂ by 1.9 Å, and another search could end elsewhere.", "Alone, the slab of MoS₂ has rearranged, moving an atom of S by 1.8 Å, much as in the joined cell. Its bare levels are that slab's, and the work is measured against it."]}, "run_times": ["structure search with the learned potential PET-MAD and D3 (288 atoms): 895 s on 16 vCPUs (Intel Xeon).", "r²SCAN+rVV10 potentials and edges of a bulk crystal in our DFT code, 2 runs (6 to 28 atoms): 5 to 8 s each on 16 vCPUs (AMD EPYC, Intel Xeon).", "HSE06 band edges of a bulk crystal in our DFT code, 2 runs (6 to 28 atoms): 6 to 12 s each on 16 vCPUs (AMD EPYC).", "r²SCAN+rVV10 relaxation of a slab in our DFT code, 5 runs (120 to 288 atoms): 73 to 2,031 s each on 16 vCPUs (AMD EPYC, Intel Xeon).", "r²SCAN+rVV10 single point of a slab in our DFT code, 5 runs (120 to 288 atoms): 63 to 683 s each on 16 vCPUs (AMD EPYC, Intel Xeon)."]}